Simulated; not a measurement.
{"material": "P6₃/mmc PtSb(10-10) on Pnnm InS(100)", "family": "metals on semiconductors and insulators", "design": {"substrate": "InS", "film": "PtSb", "fit": 1}, "method": "One abrupt interface between two stoichiometric slabs in vacuum, at 0 K, with the film strained to the substrate. Indices are on the axes of each space group's standard setting. Each crystal was relaxed beforehand in r²SCAN+rVV10 in VASP. The learned potential PET-MAD ranked its faces and endings, and with D3 chose the arrangement, and but for magnetic metals and some other magnets set the film's thinning and inner displacements and each slab's far face, which DFT holds as they are. r²SCAN+rVV10 in our DFT code (PAW, 480 eV, dipole correction) relaxed up to 6 Å on each side of the interface, and the same atoms of each slab alone, for up to three pairs of endings. The values are those of the pair with the highest work of separation less the cost of its two cuts, which is the potential's less what the bare slabs gain in DFT. Band edges are those of the unstrained bulk crystals in HSE06, plus any spin–orbit shift from r²SCAN in VASP, lined up by the atoms' potentials in each slab's middle, and followed to the interface along any field there.", "check_against_measurements": {"summary": "The barriers were compared with published measurements on 249 pairs, whatever face was measured and with a pair's two barriers related by its measured gap, and were 0.45 eV off for electrons and 0.53 for holes (root mean square), with the largest misses on wide gaps. Their differences between two substrates under one metal beat predicting none, though for electrons only narrowly without the gaps of over 5 eV, but those between two metals on one substrate didn't: they were 0.44 eV off against 0.38, though 70% of those measured at 0.2 eV or more had the right sign. The works were compared with those of 62 pairs, mostly from liquid drops on ceramics or glass and then raised by 28% (the median by which the solid metals' calculated surface energies exceed their liquids' measured surface tensions), and were 0.76 J/m² too high on average, most of all on nitrides, SiC and diamond, and their differences were worse than predicting none (1.04 against 0.54 J/m²). The dipole is unchecked. Where two metals' barriers were calculated to differ by 0.65 eV or more, the measured difference was typically a third of that, so a ranking of metals is the calculation's, and may not hold in real contacts. The 25 electron barriers that were calculated at 0.6 eV or less, with 1.5 eV or more for holes, were 0.5 eV too low on average. About a fifth of the library was added after this comparison: most of its magnets, ordered alloys and semimetals, every crystal of over 24 atoms, and those with Pr, Nd or a noble gas. Eleven electron barriers with those metals, seven of them Cr's, were then 0.77 eV off, or 0.43 without Cr on BN, which was 2.2 eV too low. Three more were stopped unfinished.", "properties": {"electron barrier": {"bar": "missed, with an error in a change of substrate of 0.63 eV, against a bar of 0.40 and 1.31 for predicting no change", "least_change_taken_as_resolved": "0.65 eV"}, "hole barrier": {"bar": "missed, with an error in a change of substrate of 0.80 eV, against a bar of 0.40 and 1.71 for predicting no change", "least_change_taken_as_resolved": "0.8 eV"}}, "failed": {"a barrier's change between two metals on one substrate": "an error of 0.44 eV, against a bar of 0.40 and 0.38 for predicting no change", "work of separation": "an error in a change of 1.04 J/m², against a bar of 0.45 and 0.54 for predicting no change"}}, "known_limit": "Against measurements of liquid metals on crystals with a gap, this method's works of separation did worse than predicting no change. They are those of ideal, clean faces, and can be many times the measured ones, above all on diamond, SiC and nitrides.", "warnings": ["Nothing tests how far the two crystals would react in time, or whether this interface could be grown. Other faces, endings or oxygen contents can give very different values."], "caution": "Some of these results are doubtful; see the notes after them.", "substrate": {"formula": "InS", "space_group": "Pnnm", "lattice_lengths_A": [4.488, 10.7, 3.954], "face": "(100)", "cells_in_the_ending": 1, "outer_planes_before_relaxing": "S, In at 1.6 Å, S at 2.2 Å, In at 2.7 Å (the cut goes through a plane of S₂, and leaves it partly filled, with S)", "on_the_relaxed_bare_face": "each element's outermost atom lies at a depth of 0.0 Å for S and 1.3 Å for In", "hse06_gap_eV": 1.89, "r2scan_rvv10_gap_without_spin_orbit_coupling_eV": 1.48, "spin_orbit_coupling_included": true, "bare_ionisation_energy_eV": 7.29, "bare_electron_affinity_eV": 5.4}, "film": {"formula": "PtSb", "space_group": "P6_3/mmc", "lattice_lengths_A": [4.16, 4.16, 5.52], "face": "(10-10)", "cells_in_the_ending": 1, "outer_planes_before_relaxing": "Sb, Pt₂ at 1.2 Å, Sb at 2.4 Å", "on_the_relaxed_bare_face": "each element's outermost atom lies at a depth of 0.0 Å for Sb and 1.3 Å for Pt", "note": "The lattice lengths are the unstrained crystal's, and the bare levels the strained film's.", "bare_work_function_eV": 4.61}, "fit": "2 cells of PtSb(10-10) on 1 of InS(100), with [1-210] along [001], in 42.3 Å² and 72 atoms; the film is strained by −3.1% and −4.9% in the plane and +4.5% along its normal", "values": {"electron_barrier_eV": 0.03, "hole_barrier_eV": 1.86, "work_of_separation_J_per_m2": 0.53, "shortest_distance_across_A": 2.38, "interface_dipole_eV": -0.82}, "standard_errors": {"electron_barrier_eV": 0.2, "hole_barrier_eV": 0.2, "interface_dipole_eV": 0.2}, "definitions": {"electron_barrier_eV": "The substrate's conduction edge less the Fermi level.", "hole_barrier_eV": "The Fermi level less the substrate's valence edge.", "work_of_separation_J_per_m2": "The energy to part the interface into two relaxed slabs, with the film still strained.", "shortest_distance_across_A": "The shortest distance between an atom of the substrate and one of the film.", "interface_dipole_eV": "How far joining raises the film's levels against the substrate's, from where a common vacuum level puts them.", "standard_errors": "Rough allowances for tied endings, a field in a slab, charge in r²SCAN's bands or a semimetal's gap on the k-mesh. They aren't statistical, and leave out the method's own error."}, "search": ["the learned potential PET-MAD, with D3's dispersion, relaxed 32 placings, and has a work of separation of 0.54 J/m² for this one", "InS ends, before relaxing and in one cell of its face, in S, In at 1.6 Å, S at 2.2 Å, In at 2.7 Å (the cut goes through a plane of S₂, and leaves it partly filled, with S)", "PtSb ends, before relaxing and in one cell of its face, in Sb, Pt₂ at 1.2 Å, Sb at 2.4 Å"], "other_endings": [], "bonding": "shortest distance across 2.38 Å (Pt–S, the film's atom first); contacts within 1.17 times their covalent radii and 0.7 Å of both atoms' shortest: Pt–S 4.7 per nm² at 2.38–2.58 Å, Sb–In 2.4 per nm² at 2.92 Å", "structure": {"cell_A": [[3.954, 0.0, 0.0], [0.0, 10.7, 0.0], [0.0, 0.0, 53.76]], "symbols": "S In S In In S S In In S S In In S S In In S S In In S S In In S S In In S S In In S S In In S In S Sb Pt Pt Sb Sb Pt Pt Sb Sb Pt Pt Sb Sb Pt Pt Sb Sb Pt Pt Sb Sb Pt Pt Sb Sb Pt Pt Sb Sb Pt Pt Sb", "substrate_atoms": 40, "positions_from_the_learned_potential_A": [[0.0, 6.6, 7.08], [1.98, 6.92, 8.42], [1.98, 9.19, 9.57], [1.97, 4.71, 10.28], [0.0, 9.35, 11.12], [3.95, 3.4, 11.29], [0.01, 6.92, 11.94], [3.95, 1.15, 12.42], [1.98, 6.64, 13.56], [1.98, 1.64, 13.98], [1.98, 9.06, 14.15], [1.98, 4.07, 14.63], [0.0, 9.42, 15.75], [0.0, 3.71, 16.23], [0.0, 6.99, 16.4], [0.0, 1.28, 16.87], [1.98, 6.62, 18.0], [1.98, 1.64, 18.47], [1.98, 9.06, 18.64], [1.98, 4.07, 19.12], [0.0, 9.42, 20.24], [0.0, 3.71, 20.72], [0.0, 6.99, 20.89], [0.0, 1.28, 21.36], [1.98, 6.62, 22.48], [1.98, 1.64, 22.96], [1.98, 9.06, 23.13], [1.98, 4.07, 23.6], [0.0, 9.42, 24.73], [0.0, 3.72, 25.22], [0.01, 7.13, 25.7], [0.01, 1.27, 25.82], [1.99, 6.47, 27.14], [1.98, 1.41, 27.45], [1.99, 7.91, 29.25], [1.98, 3.86, 28.07], [0.01, 9.3, 29.93], [0.0, 3.75, 29.66], [0.03, 1.34, 30.38], [2.01, 1.44, 32.03], [2.03, 1.34, 46.68], [0.05, 2.67, 45.35], [0.04, 0.01, 45.34], [2.02, 9.36, 44.12], [0.05, 1.34, 42.97], [2.02, 2.68, 41.67], [2.03, 0.0, 41.67], [0.05, 9.37, 40.35], [2.03, 1.34, 39.24], [0.05, 2.68, 37.93], [0.05, 0.02, 37.87], [2.03, 9.45, 36.58], [0.04, 1.31, 35.42], [2.02, 2.73, 34.17], [2.02, 10.68, 34.05], [0.05, 9.08, 32.91], [2.03, 6.69, 46.68], [0.05, 8.02, 45.35], [0.04, 5.36, 45.34], [2.02, 4.01, 44.12], [0.05, 6.69, 42.97], [2.02, 8.03, 41.67], [2.03, 5.35, 41.67], [0.05, 4.02, 40.35], [2.03, 6.69, 39.24], [0.05, 8.05, 37.96], [0.05, 5.35, 37.93], [2.03, 3.93, 36.62], [0.05, 6.74, 35.57], [2.02, 8.0, 34.29], [2.02, 5.38, 34.36], [0.05, 4.32, 32.98]], "relaxed_positions_A": [[0.0, 6.6, 7.08], [1.98, 6.92, 8.42], [1.98, 9.19, 9.57], [1.97, 4.71, 10.28], [0.0, 9.35, 11.12], [3.95, 3.4, 11.29], [0.01, 6.92, 11.94], [3.95, 1.15, 12.42], [1.98, 6.64, 13.56], [1.98, 1.64, 13.98], [1.98, 9.06, 14.15], [1.98, 4.07, 14.63], [0.0, 9.42, 15.75], [0.0, 3.71, 16.23], [0.0, 6.99, 16.4], [0.0, 1.28, 16.87], [1.98, 6.62, 18.0], [1.98, 1.64, 18.47], [1.98, 9.06, 18.64], [1.98, 4.07, 19.12], [0.0, 9.42, 20.24], [0.0, 3.71, 20.72], [0.0, 6.99, 20.89], [0.0, 1.28, 21.36], [1.98, 6.62, 22.48], [1.98, 1.64, 22.96], [1.98, 9.06, 23.13], [1.98, 4.07, 23.6], [0.0, 9.42, 24.73], [0.0, 3.7, 25.19], [0.01, 7.07, 25.56], [0.0, 1.26, 25.9], [1.98, 6.55, 27.1], [1.98, 1.54, 27.47], [1.99, 8.62, 28.54], [1.98, 3.99, 28.13], [0.02, 9.34, 29.96], [0.01, 3.85, 29.69], [0.01, 1.41, 30.41], [1.99, 1.71, 32.02], [2.01, 1.22, 46.91], [0.03, 2.56, 45.58], [0.03, -0.11, 45.58], [2.01, 9.25, 44.35], [0.03, 1.23, 43.2], [2.01, 2.57, 41.9], [2.01, -0.11, 41.9], [0.03, 9.25, 40.59], [2.01, 1.23, 39.47], [0.03, 2.6, 38.31], [0.03, 0.02, 37.77], [2.01, 9.25, 36.83], [0.03, 0.98, 35.24], [2.01, 2.61, 34.44], [2.0, 10.58, 33.53], [0.03, 8.86, 32.83], [2.01, 6.57, 46.91], [0.03, 7.91, 45.58], [0.03, 5.24, 45.58], [2.01, 3.9, 44.35], [0.03, 6.58, 43.2], [2.01, 7.92, 41.9], [2.01, 5.24, 41.9], [0.03, 3.9, 40.59], [2.01, 6.58, 39.47], [0.03, 7.98, 38.28], [0.03, 5.28, 38.0], [2.01, 3.72, 36.85], [0.03, 6.74, 35.74], [2.01, 8.05, 34.45], [2.01, 5.33, 34.65], [0.03, 4.27, 33.26]], "largest_force_eV_per_A": 0.074}, "notes_on_the_results": {"warnings": ["InS's bare levels, and so the dipole, are those of its partly filled plane, and may be far from a real surface's. So may the line-up, where the crystals hardly bond.", "The Fermi level has reached r²SCAN's own conduction band, whose carriers hold it back, so the barriers are less sure. The edges are read just behind the relaxed atoms."]}, "run_times": ["structure search with the learned potential PET-MAD and D3 (72 atoms): 101 s on 16 vCPUs (Intel Xeon).", "r²SCAN+rVV10 potentials and edges of a bulk crystal in our DFT code (8 atoms): 10 s on 16 vCPUs (Intel Xeon).", "HSE06 band edges of a bulk crystal in our DFT code (8 atoms): 8 s on 16 vCPUs (AMD EPYC).", "r²SCAN+rVV10 relaxation of a slab in our DFT code, 3 runs (32 to 72 atoms): 32 to 263 s each on 16 vCPUs (AMD EPYC).", "r²SCAN+rVV10 single point of a slab in our DFT code, 3 runs (32 to 72 atoms): 50 to 227 s each on 16 vCPUs (AMD EPYC, Intel Xeon)."]}